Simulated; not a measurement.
{"property": "structure and energy of a dislocation's core", "host": "BAs", "host_structure": "zinc-blende", "dislocation": "Frank partial of vacancy type", "burgers_vector": "1/3⟨111⟩, 2.76 Å long", "line": "⟨110⟩", "fault_plane": "{111}", "form": "a bonding that a classical potential proposed, split or spread over 6 Å", "series": "The Frank partial of vacancy type by host and by form, and the dislocations of BAs.", "cell": "A periodic cell of 308 atoms, 6.8 Å long along the line, has two straight dislocations of opposite sign, joined by a ribbon of intrinsic stacking fault. Each lies 14 Å from the nearest other, and the cell was strained to cancel its mean stress, except along the line. The two cores are chemically unlike, and can carry opposite charges, which shifts each one's electrostatic potential.", "method": "Plane-wave PAW DFT, at 0 K, with no vibrations or spin–orbit coupling. Every run has a cutoff of 330 eV (the middle of its fade, and below the program's default for many elements), with the DFT code's larger frozen core for As, and Gaussian smearing of 0.01 eV. r²SCAN relaxed the structures, at its own lattice. The values in HSE06 and a dielectric-dependent r²SCAN hybrid (10.7% exact exchange, which is 1/ε∞ in r²SCAN) are single points on those. Each supercell's energy follows the DFT code's search for lower electronic states, magnetic ones included. Forces are under 0.005 eV/Å on a 1×1×2 k-mesh that is shifted by a quarter step. The final energies and bands are on Γ-centred meshes, of 1×1×6 in r²SCAN, and 1×1×4 in HSE06 and the dielectric-dependent r²SCAN hybrid.", "search": "Classical potentials, fitted to other crystals of this sort or to this one, relaxed 7346 starts from elasticity, some after heating. DFT relaxed 3 of their low or well-known forms. The learned potential PET-MAD then relaxed 320 random leaps from the lowest, and DFT relaxed 2 of its other forms. Only neutral, stoichiometric cells of this period were tried.", "definition": "Energies are for each Å of one dislocation, as the mean of the two. The excess is over the same atoms in the perfect crystal, and depends on this cell. The core's energy is that less the array's anisotropic elastic energy and the fault's, such that a lone dipole of width d along x has 2 E_core + 2 K ln(d/b) + γd. So it depends on the choice of b as the core's radius. The excess volume is the cell's over the crystal's for the same atoms, at the crystal's length along the line. Forms are compared by the core's energy, with r²SCAN's elastic and fault energies in every method.", "known_errors": "This kind of calculation missed its check against measurements. Only 4 of 11 HSE06 level depths were within a factor of 1.5 (median error 61%), and those of partials in CdTe, ZnSe and GaN, which charge each other in these cells, were 680–850% too deep. r²SCAN matched 9 of 11 imaged forms, no better than guessing, missing AlN's edge and GaN's mixed core. Two spacings in CdTe were 1% and 11% too wide. Energies and bond lengths are unchecked. For the lowest forms of 12 partials and Lomer dislocations, a cell with 1.8 times the atoms changed the core's energy by 0.005 eV/Å (2%) on average, and the array's HSE06 gap by 0.05 eV (5%). Split and metallic cores can change several times as much. In 19 random cases, twice as many leaps from another seed found a lower form twice, by up to 0.015 eV/Å (4%), and once missed the first search's, by 0.07 eV/Å (12%). In 58 tests of r²SCAN, PBEsol and RPBE on small cells, these settings gave forces within 0.5% of those at 600 eV with the default cores.", "doubts": ["Some of these results are doubtful; see the notes after them."], "excess_energy_eV_per_ang": {"r²SCAN": 1.545, "HSE06": 1.582, "dielectric-dependent r²SCAN hybrid": 1.6}, "agreement": "They span 0.055 eV/Å, or 3% of their mean size.", "in_r²SCAN": {"core_energy_eV_per_ang": 1.143, "elastic_energy_eV_per_ang": 0.367, "prefactor_K_eV_per_ang": 0.612, "fault_energy_mJ_per_m2": 59, "excess_volume_ang3_per_ang": 3.6, "crystal": {"lattice_ang": {"a": 4.785}, "stiffness_GPa": {"C11": 289, "C12": 66, "C44": 157}}}, "forms": {"energy_over_r²SCAN's_lowest_form_eV_per_ang": {"a bonding that a classical potential proposed, split or spread over 6 Å": {"r²SCAN": 0.0, "HSE06": 0.0, "dielectric-dependent r²SCAN hybrid": 0.0}, "a bonding that a classical potential proposed": {"r²SCAN": 0.301, "HSE06": 0.313, "dielectric-dependent r²SCAN hybrid": 0.312}, "5/7 ring, with every atom fourfold (rings as seen along the line)": {"r²SCAN": 0.379, "HSE06": 0.398, "dielectric-dependent r²SCAN hybrid": 0.398}}, "agreement": "No method puts another form more than 0.005 eV/Å below r²SCAN's lowest.", "caution": "Some of these results are doubtful; see the notes after them.", "notes_on_the_results": {"caution": ["The forms' two cores ended from 18 to 21 Å apart along x. The elastic term makes up for that only roughly: one 60° core of Si differed by 0.06 eV/Å (18%) between 17 and 21 Å."]}}, "Kohn_Sham_levels": {"about": "In eV above the perfect crystal's valence edge, as the potential at the atoms farthest from the cores places it, and at the mesh's k-points. Each lowest_empty_level includes any fall that r²SCAN finds on a mesh with 3×3 points across the line, which catches valleys away from Γ. They include the shifts from the array's strain and its fault. Where has_gap is false, bands overlap or are partly filled. bands has up to four filled and four empty ones that reach into the gap (in a magnetic cell each is one spin's), each as its lowest and highest level, its filling, and at its end nearest mid-gap its shares within 2.3 bonds of the B core and the As core (where an even spread gives 0.11).", "r²SCAN": {"crystal's_gap": 1.4, "highest_filled_level": -0.01, "lowest_empty_level": 0.74, "has_gap": true}, "HSE06": {"crystal's_gap": 1.84, "highest_filled_level": 0.08, "lowest_empty_level": 1.2, "has_gap": true, "bands": [[-0.01, 0.08, 1.0, 0.0, 0.82], [1.2, 1.34, 0.0, 0.84, 0.01], [1.24, 1.52, 0.0, 0.18, 0.18], [1.59, 1.78, 0.0, 0.25, 0.28], [1.79, 1.93, 0.0, 0.8, 0.0]]}, "dielectric-dependent r²SCAN hybrid": {"crystal's_gap": 1.9, "highest_filled_level": 0.03, "lowest_empty_level": 1.26, "has_gap": true}}, "structure_in_r²SCAN": {"about": "z is along the line, and y normal to {111}. The atoms nearest to a core are given as element, x, y and z in Å from its middle, and Löwdin charge in e (less the cell's mean). Atoms count as bonded within 1.2 times the crystal's bond, and like ones that share no unlike neighbour within 1.22 times their covalent radii's sum and 1.4 bonds (1.5 if both lack a neighbour). A core is named after the element of most of its oddly bonded atoms.", "cell_ang": [[18.08, -17.94, -1.6], [17.06, 17.94, 1.65], [0.0, 0.0, 6.77]], "B core": {"period_ang": 6.77, "in_6.77_ang_of_line": {"rings_of_3_4_5_or_7_atoms": {"5": 5, "7": 5}, "atoms_without_their_four_usual_neighbours": {"B bonded to 2 As and 1 B": 2, "B bonded to 3 As and 1 B": 4}}, "shortest_and_longest_bonds_ang": {"B–As": [1.97, 2.24], "B–B": [1.7, 1.84]}, "least_and_greatest_bond_angle_deg": [90, 144], "least_and_greatest_Voronoi_volume_percent_over_the_crystal's": [-9.1, 22.2], "electron's_potential_energy_around_it_over_the_far_atoms'_eV": 0.05, "atoms": ["B -1.07 0.24 1.06 -0.23", "B -1.10 0.23 4.40 -0.23", "B -0.45 -1.11 0.23 -0.49", "B -0.47 -1.12 3.61 -0.50", "As 0.71 -1.59 5.28 0.55", "As 0.72 -1.60 1.90 0.55", "As -0.71 2.19 1.58 0.55", "As -0.73 2.19 4.82 0.57", "B 2.70 -0.62 5.12 -0.51", "B 2.70 -0.62 1.77 -0.51", "B 1.17 2.73 2.38 -0.47", "B 1.15 2.75 4.21 -0.46", "As -3.01 -0.04 1.63 0.64", "As -3.02 -0.05 5.01 0.63", "As -2.10 -2.48 0.05 0.59", "As -2.10 -2.49 3.43 0.59", "As 2.83 1.62 5.00 0.48", "As 2.86 1.61 1.74 0.51", "B -1.64 2.98 6.61 -0.55", "B -1.79 2.99 3.22 -0.58", "B -3.12 -2.01 1.72 -0.64", "B -3.12 -2.02 5.10 -0.64", "B 0.79 -3.81 5.18 -0.53", "B 0.79 -3.81 1.80 -0.53"]}, "As core": {"period_ang": 6.77, "in_6.77_ang_of_line": {"rings_of_3_4_5_or_7_atoms": {"3": 1, "5": 7, "7": 5}, "atoms_without_their_four_usual_neighbours": {"As bonded to 1 As and 3 B": 2, "As bonded to 2 As and 2 B": 2, "As bonded to 2 As and 3 B": 1, "As bonded to 3 B": 1}}, "shortest_and_longest_bonds_ang": {"B–As": [2.0, 2.34], "As–As": [2.54, 2.71]}, "least_and_greatest_bond_angle_deg": [56, 144], "least_and_greatest_Voronoi_volume_percent_over_the_crystal's": [-8.7, 26.2], "electron's_potential_energy_around_it_over_the_far_atoms'_eV": 0.0, "atoms": ["As 0.74 1.39 1.70 0.26", "As 1.69 -0.51 3.83 0.24", "As 1.69 -0.51 6.36 0.24", "As 0.67 1.64 5.09 0.51", "B -0.35 1.97 0.06 -0.53", "B -0.35 1.97 3.35 -0.53", "As -2.20 0.75 3.40 0.48", "As -2.20 0.75 0.01 0.48", "B -2.31 -1.58 3.43 -0.50", "B -2.31 -1.58 6.75 -0.50", "B 1.42 -2.46 6.74 -0.60", "B 1.42 -2.46 3.46 -0.60", "As -0.57 -2.82 6.39 0.48", "As -0.57 -2.82 3.81 0.48", "B -3.24 1.40 1.70 -0.52", "B -3.24 1.41 5.08 -0.53", "B 2.52 2.51 1.71 -0.60", "B 3.60 -0.01 3.45 -0.64", "B 3.60 -0.01 6.74 -0.64", "B 2.55 2.56 5.09 -0.62", "As 2.28 -3.15 1.72 0.63"]}}, "notes_on_the_results": {"doubts": ["A core is split or spread over 6 Å, so its parts lie nearer to the other dislocation than its middle does, and its energy depends on this cell more than a compact one's."]}, "run_times": ["r²SCAN relaxations of a clean dipole's atoms and cell, in the DFT code, 3 runs (308 to 312 atoms): 699 to 809 s each on 8 vCPUs (AMD EPYC).", "r²SCAN band edges of a clean dipole, in the DFT code, 2 runs (308 atoms): 29 to 41 s each on 16 vCPUs (AMD EPYC).", "r²SCAN band edges of a clean dipole, in the DFT code (308 atoms): 16 s on one H200.", "r²SCAN single point of a clean dipole, with a search for lower electronic states, in the DFT code (308 atoms): 220 s on 16 vCPUs (AMD EPYC).", "HSE06 single point of a clean dipole, with a search for lower electronic states, in the DFT code (308 atoms): 24 s on one H100.", "dielectric-dependent r²SCAN hybrid single point of a clean dipole, with a search for lower electronic states, in the DFT code (308 atoms): 29 s on one H200.", "r²SCAN relaxations of the stacking fault alone, in the DFT code (12 atoms): 36 s on 8 vCPUs (AMD EPYC).", "a search for other forms of the cores, with the learned potential PET-MAD, 2 runs (308 to 312 atoms): 408 to 667 s each on 16 vCPUs (AMD EPYC, Intel Xeon).", "r²SCAN single point of the perfect supercell, with a search for lower electronic states, in the DFT code (336 atoms): 161 s on 16 vCPUs (AMD EPYC).", "HSE06 single point of the perfect supercell, with a search for lower electronic states, in the DFT code (336 atoms): 26 s on one H200.", "dielectric-dependent r²SCAN hybrid single point of the perfect supercell, with a search for lower electronic states, in the DFT code (336 atoms): 33 s on one H100."]}